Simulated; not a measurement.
{"formula": "Na3GdAt6", "space_group": "C2", "property": "relaxed structure and formation energy", "method": {"name": "r²SCAN+rVV10", "program": "our DFT code", "known_error": "On compounds with a large volume per atom in our tests, it missed measured formation enthalpies by 0.06 eV per atom and volumes by 1.7% on average."}, "notes": ["DFT took every step of the relaxation. No distortion of lower symmetry was looked for, except any that an order of spins or orbitals brings, so the crystal may be unstable against one.", "The values with spin–orbit coupling rest on a further run, with no atom moved and the spins started along c. All the others leave it out. In our tests on six compounds, our DFT code and VASP differed by 0.01 eV per atom on average in the coupling's effect on the formation energy.", "The hull is built from a list of measured and predicted phases of these elements, in the same method. Most of those were relaxed by a learned potential and then loosely by DFT, which in a few left the potential's cell as it was.", "A label such as Na1 counts that element's sites, in the structure's order.", "Nearly all the compounds of At from which the hull is built are copies of like elements' compounds, so a missing competing phase is likelier than usual.", "Spin–orbit coupling, left out unless a result names it, is strong in At. In our r²SCAN tests it raised four astatides' formation energies by 0.2 eV per At atom, lowered KAtF₄'s by as much, and narrowed the astatides' gaps by up to 0.9 eV.", "Astatine has no stable isotope, so this crystal is radioactive.", "The gap in r²SCAN+rVV10 is typically 20 to 30% too narrow, by our tests.", "With spin–orbit coupling a gap in r²SCAN+rVV10 is usually too narrow, so it needn't be nearer the real one than the gap without.", "r²SCAN+rVV10 can choose the wrong magnetic order, or give one to a crystal that really has none."], "caution": "Some of these results are doubtful; see the notes after them.", "structure": {"cell": {"a": 7.943, "b": 13.725, "c": 7.899, "beta": 109.98}, "sites": [["Na", "2a", 0, 0, 0], ["Na", "2a", 0, 0.3384, 0], ["Na", "2b", 0, 0.8381, 0.5], ["Gd", "2a", 0, 0.6703, 0], ["At", "4c", 0.2496, 0.8302, 0.253], ["At", "4c", 0.2407, 0.6685, 0.7537], ["At", "4c", 0.2454, 0.5104, 0.253]], "relaxed_in": "r²SCAN+rVV10", "before_relaxation": {"source": "a guess, made by putting other elements into another crystal's structure, with its cell estimated from like compounds, by learned potentials and a fit to DFT's volumes", "space_group": "C2", "cell": {"a": 8.145, "b": 13.96, "c": 8.102, "beta": 109.89}, "sites": [["Na", "2a", 0, 0, 0], ["Na", "2a", 0, 0.3322, 0], ["Na", "2b", 0, 0.8342, 0.5], ["Gd", "2a", 0, 0.6621, 0], ["At", "4c", 0.2291, 0.8234, 0.2396], ["At", "4c", 0.2379, 0.669, 0.7665], ["At", "4c", 0.2411, 0.5017, 0.2336]]}}, "values": {"formation_energy_eV_per_atom": -1.27, "energy_above_hull_meV_per_atom": 11, "band_gap_eV": 2.19, "gap_is_direct": false, "least_direct_gap_eV": 2.27, "density_g_per_cm3": 6.1, "volume_Å3_per_atom": 40.46, "magnetic_order": "ferromagnetic", "kind_of_order_is_decided_in_this_method": false, "net_moment_μB_per_formula_unit": 7.0, "formation_energy_with_spin_orbit_eV_per_atom": -1.143, "band_gap_with_spin_orbit_eV": 1.29, "dimensions_of_bonding": 3, "is_polar": true, "nearest_neighbours_Å": {"Gd–At": 3.15, "Na–At": 3.22}, "neighbours": {"Na1 and Na2": "6 At at 3.26 to 3.30 Å [NaAt₆ octahedron]", "Na3": "6 At (2 at 3.22, 2 at 3.24 and 2 at 3.28 Å) [NaAt₆ octahedron]", "Gd": "6 At (2 at 3.15, 2 at 3.16 and 2 at 3.17 Å) [GdAt₆ octahedron]", "At1, At2 and At3": "1 Gd at 3.15 to 3.17 Å and 3 Na at 3.22 to 3.30 Å"}, "lowest_mixture_of_other_formulas": [{"formula": "NaAt", "space_group": "Fm-3m", "share_of_atoms": 0.6, "formation_energy_eV_per_atom": -1.26, "structure_is_by_analogy": true}, {"formula": "GdAt3", "space_group": "R-3", "share_of_atoms": 0.4, "formation_energy_eV_per_atom": -1.312, "structure_is_by_analogy": true}], "energy_above_that_mixture_meV_per_atom": 11}, "notes_on_the_results": {"notes": ["Another state ties with parallel spins, which are shown by convention.", "The formation energy is relative to bcc Na, ferromagnetic hcp Gd and solid At₂ (a calculated form, as the solid has never been made).", "Another structure of this formula, one built by analogy in space group R-3, lies 23 meV per atom above the crystal.", "The relaxed crystal is itself among the listed phases, one built by analogy with a form of Na₃GdI₆.", "The magnetic order is undecided, since the lowest states are too close to rank with confidence. The spins lie 7.9 Å or more apart and hardly couple, so they would be paramagnetic at all but the lowest temperatures.", "The band gap runs from the top of the valence bands at Γ in the majority spin to the bottom of the conduction bands at the zone-boundary point k = (0.5, 0.5, −0.5) in the other. The least direct gap within one spin lies at Γ. Here k is in the reciprocal axes of the conventional cell."]}, "run_times": {"relaxation_and_ground_state": ["Our DFT code, r²SCAN+rVV10 single point, 6 runs (10 atoms, spin-polarised): from 91 s (24 k-points, light settings) to 3.8 min (3×3×3 k-mesh) on 4 vCPUs (Intel Xeon), summing to 13 min.", "Our DFT code, r²SCAN+rVV10 single point, 5 runs (20 atoms, spin-polarised, light settings): from 38 s (12 k-points) to 91 s (18 k-points) on 16 vCPUs (Intel Xeon), summing to 4.8 min.", "Our DFT code, r²SCAN+rVV10 relaxation, 4 runs (spin-polarised): from 2.9 min (10 atoms, 96 k-points, 2 steps) to 16 min (10 atoms, 3×3×3 k-mesh, 31 steps) on 16 vCPUs (Intel Xeon), summing to 31 min.", "Our DFT code, r²SCAN+rVV10 single point with band energies, 3 runs (10 atoms, spin-polarised): from 73 s (3×3×3 k-mesh, bands at 14 k-points) to 3.8 min (96 k-points, bands at 81 k-points) on 16 vCPUs (Intel Xeon), summing to 7.2 min.", "Our DFT code, r²SCAN+rVV10+SOC single point with band energies, 2 runs (10 atoms, 3×3×3 k-mesh): 5.8 min (bands at 14 k-points) and 29 min (with a search for the band edges over many further k-points) on 16 vCPUs (Intel Xeon).", "Together these used 21 vCPU-hours."]}}